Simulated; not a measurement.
{"material": "Cmcm Pd₃S(001) on C2/c LaNbO₄(110)", "family": "metals on semiconductors and insulators", "design": {"substrate": "LaNbO4", "film": "Pd3S", "fit": 1}, "method": "One abrupt interface between two stoichiometric slabs in vacuum, at 0 K, with the film strained to the substrate. Indices are on the axes of each space group's standard setting. Each crystal was relaxed beforehand in r²SCAN+rVV10 in VASP. The learned potential PET-MAD ranked its faces and endings, and with D3 chose the arrangement, and but for magnetic metals and some other magnets set the film's thinning and inner displacements and each slab's far face, which DFT holds as they are. r²SCAN+rVV10 in our DFT code (PAW, 480 eV, dipole correction) relaxed up to 6 Å on each side of the interface, and the same atoms of each slab alone, for up to three pairs of endings. The values are those of the pair with the highest work of separation less the cost of its two cuts, which is the potential's less what the bare slabs gain in DFT. Band edges are those of the unstrained bulk crystals in HSE06, plus any spin–orbit shift from r²SCAN in VASP, lined up by the atoms' potentials in each slab's middle, and followed to the interface along any field there.", "check_against_measurements": {"summary": "The barriers were compared with published measurements on 249 pairs, whatever face was measured and with a pair's two barriers related by its measured gap, and were 0.45 eV off for electrons and 0.53 for holes (root mean square), with the largest misses on wide gaps. Their differences between two substrates under one metal beat predicting none, though for electrons only narrowly without the gaps of over 5 eV, but those between two metals on one substrate didn't: they were 0.44 eV off against 0.38, though 70% of those measured at 0.2 eV or more had the right sign. The works were compared with those of 62 pairs, mostly from liquid drops on ceramics or glass and then raised by 28% (the median by which the solid metals' calculated surface energies exceed their liquids' measured surface tensions), and were 0.76 J/m² too high on average, most of all on nitrides, SiC and diamond, and their differences were worse than predicting none (1.04 against 0.54 J/m²). The dipole is unchecked. Where two metals' barriers were calculated to differ by 0.65 eV or more, the measured difference was typically a third of that, so a ranking of metals is the calculation's, and may not hold in real contacts. The 25 electron barriers that were calculated at 0.6 eV or less, with 1.5 eV or more for holes, were 0.5 eV too low on average. About a fifth of the library was added after this comparison: most of its magnets, ordered alloys and semimetals, every crystal of over 24 atoms, and those with Pr, Nd or a noble gas. Eleven electron barriers with those metals, seven of them Cr's, were then 0.77 eV off, or 0.43 without Cr on BN, which was 2.2 eV too low. Three more were stopped unfinished.", "properties": {"electron barrier": {"bar": "missed, with an error in a change of substrate of 0.63 eV, against a bar of 0.40 and 1.31 for predicting no change", "least_change_taken_as_resolved": "0.65 eV"}, "hole barrier": {"bar": "missed, with an error in a change of substrate of 0.80 eV, against a bar of 0.40 and 1.71 for predicting no change", "least_change_taken_as_resolved": "0.8 eV"}}, "failed": {"a barrier's change between two metals on one substrate": "an error of 0.44 eV, against a bar of 0.40 and 0.38 for predicting no change", "work of separation": "an error in a change of 1.04 J/m², against a bar of 0.45 and 0.54 for predicting no change"}}, "known_limit": "Against measurements of liquid metals on crystals with a gap, this method's works of separation did worse than predicting no change. They are those of ideal, clean faces, and can be many times the measured ones, above all on diamond, SiC and nitrides. Our DFT code often warns that a k-mesh, which is shifted off Γ, lacks the crystal's symmetry. For 107 bulk crystals with that warning, the HSE06 gaps were within 0.1 eV of VASP's. Its effect on the slabs is untested.", "warnings": ["Nothing tests how far the two crystals would react in time, or whether this interface could be grown. Other faces, endings or oxygen contents can give very different values."], "caution": "Some of these results are doubtful; see the notes after them.", "substrate": {"formula": "LaNbO4", "space_group": "C2/c", "lattice_lengths_A": [7.321, 11.467, 5.193], "face": "(110)", "cells_in_the_ending": 1, "outer_planes_before_relaxing": "LaO, O at 0.5 Å, O at 0.8 Å, NbO at 1.4 Å", "on_the_relaxed_bare_face": "each element's outermost atom lies at a depth of 0.0 Å for O, 0.3 Å for La and 1.3 Å for Nb", "hse06_gap_eV": 5.26, "r2scan_rvv10_gap_without_spin_orbit_coupling_eV": 4.21, "spin_orbit_coupling_included": true, "bare_ionisation_energy_eV": 5.93, "bare_electron_affinity_eV": 0.67}, "film": {"formula": "Pd3S", "space_group": "Cmcm", "lattice_lengths_A": [7.367, 5.358, 6.299], "face": "(001)", "cells_in_the_ending": 1, "outer_planes_before_relaxing": "Pd, Pd₂S at 1.6 Å", "on_the_relaxed_bare_face": "each element's outermost atom lies at a depth of 0.0 Å for Pd and 1.0 Å for S", "note": "The lattice lengths are the unstrained crystal's, and the bare levels the strained film's.", "bare_work_function_eV": 4.53}, "fit": "5 cells of Pd₃S(001) on 3 of LaNbO₄(110), with [010] along [001], in 99.2 Å² and 224 atoms; the film is strained by +4.1% and −3.5% in the plane and −0.6% along its normal", "values": {"electron_barrier_eV": 2.2, "hole_barrier_eV": 3.06, "work_of_separation_J_per_m2": 1.24, "shortest_distance_across_A": 2.16, "interface_dipole_eV": 1.65}, "standard_errors": {}, "definitions": {"electron_barrier_eV": "The substrate's conduction edge less the Fermi level.", "hole_barrier_eV": "The Fermi level less the substrate's valence edge.", "work_of_separation_J_per_m2": "The energy to part the interface into two relaxed slabs, with the film still strained.", "shortest_distance_across_A": "The shortest distance between an atom of the substrate and one of the film.", "interface_dipole_eV": "How far joining raises the film's levels against the substrate's, from where a common vacuum level puts them."}, "search": ["the learned potential PET-MAD, with D3's dispersion, relaxed 32 placings of 2 pairs of endings, and has a work of separation of 1.23 J/m² for this one", "LaNbO₄ ends, before relaxing and in one cell of its face, in LaO, O at 0.5 Å, O at 0.8 Å, NbO at 1.4 Å", "Pd₃S ends, before relaxing and in one cell of its face, in Pd, Pd₂S at 1.6 Å"], "other_endings": ["in the same DFT with Pd₃S ending in Pd₂S, Pd at 1.6 Å, which ranks 0.62 J/m² behind: electron barrier 3.60 eV, hole barrier 1.66 eV, dipole +1.12 eV and work of separation 0.64 J/m², with a bare work function of 5.39 eV for Pd₃S and Pd–O nearest across (its joined cell's furthest atom, of Pd, moved 0.69 Å)"], "bonding": "shortest distance across 2.16 Å (Pd–O, the film's atom first); contacts within 1.17 times their covalent radii and 0.7 Å of both atoms' shortest: Pd–O 7.1 per nm² at 2.16–2.38 Å, Pd–Nb 1.0 per nm² at 2.84 Å, S–La 3.0 per nm² at 3.08–3.28 Å, Pd–La 5.0 per nm² at 3.17–3.43 Å", "structure": {"cell_A": [[5.193, 0.0, 0.0], [-1.984, 19.104, 0.0], [0.0, 0.0, 44.8]], "symbols": "La O O O Nb O O Nb O O O La La O O O Nb O O Nb O O O La La O O O Nb O O Nb O O O La La O O O Nb O O Nb O O O La La O O O Nb O O Nb O O O La La O O O Nb O O Nb O O O La La O O O Nb O O Nb O O O La La O O O Nb O O Nb O O O La La O O O Nb O O Nb O O O La La O O O Nb O O Nb O O O La La O O O Nb O O Nb O O O La La O O O Nb O O Nb O O O La Pd Pd S Pd Pd Pd S Pd Pd Pd S Pd Pd Pd S Pd Pd Pd S Pd Pd Pd S Pd Pd Pd S Pd Pd Pd S Pd Pd Pd S Pd Pd Pd S Pd Pd Pd S Pd Pd Pd S Pd Pd Pd S Pd Pd Pd S Pd Pd Pd S Pd Pd Pd S Pd Pd Pd S Pd Pd Pd S Pd Pd Pd S Pd Pd Pd S Pd", "substrate_atoms": 144, "positions_from_the_learned_potential_A": [[0.15, 4.52, 7.12], [4.1, 0.06, 6.8], [0.99, 2.34, 7.43], [3.65, 2.99, 7.72], [5.07, 0.95, 8.06], [4.02, 6.0, 8.38], [1.33, 4.52, 9.03], [2.54, 3.08, 9.24], [4.01, 1.13, 9.65], [1.48, 1.83, 10.2], [3.72, 3.81, 10.47], [-0.08, 5.91, 10.6], [4.92, 2.21, 11.87], [1.14, 4.27, 11.95], [3.45, 6.26, 12.38], [3.25, 0.56, 12.7], [2.32, 4.96, 13.2], [3.5, 3.55, 13.44], [0.94, 2.14, 14.0], [2.11, 0.73, 14.24], [1.18, 5.13, 14.74], [3.78, 5.79, 15.06], [3.29, 1.42, 15.49], [4.71, 3.48, 15.57], [2.11, 6.16, 16.86], [0.73, 1.86, 16.94], [3.05, 3.85, 17.37], [0.45, 4.52, 17.69], [1.91, 2.55, 18.19], [3.09, 1.14, 18.43], [3.33, 6.1, 18.99], [4.51, 4.69, 19.23], [0.78, 2.71, 19.73], [3.37, 3.38, 20.05], [0.49, 5.38, 20.48], [4.31, 1.06, 20.57], [1.7, 3.76, 21.85], [3.13, 5.81, 21.87], [2.72, 1.44, 22.44], [0.12, 2.02, 22.69], [1.49, 0.13, 23.18], [0.32, 5.12, 23.4], [2.88, 3.67, 23.98], [4.09, 2.26, 24.19], [0.46, 0.19, 24.74], [3.13, 0.99, 25.22], [0.04, 3.1, 25.35], [1.55, 5.07, 25.44], [2.95, 10.89, 7.12], [1.71, 6.42, 6.8], [3.79, 8.71, 7.43], [1.26, 9.36, 7.72], [2.68, 7.32, 8.06], [1.62, 12.37, 8.38], [-1.06, 10.89, 9.03], [0.15, 9.45, 9.24], [1.62, 7.5, 9.65], [4.28, 8.2, 10.2], [1.33, 10.18, 10.47], [2.72, 12.28, 10.6], [2.52, 8.57, 11.87], [3.94, 10.64, 11.95], [1.06, 12.63, 12.38], [0.86, 6.93, 12.7], [-0.07, 11.33, 13.2], [1.1, 9.92, 13.44], [3.74, 8.51, 14.0], [-0.28, 7.1, 14.24], [3.98, 11.49, 14.74], [1.39, 12.16, 15.06], [0.9, 7.79, 15.49], [2.32, 9.85, 15.57], [-0.28, 12.53, 16.86], [3.53, 8.23, 16.94], [0.65, 10.22, 17.37], [3.25, 10.89, 17.69], [-0.48, 8.92, 18.19], [0.7, 7.5, 18.43], [0.94, 12.47, 18.99], [2.11, 11.05, 19.23], [3.58, 9.08, 19.73], [0.98, 9.75, 20.05], [3.29, 11.74, 20.48], [1.9, 7.45, 20.58], [-0.68, 10.11, 21.88], [0.73, 12.18, 21.88], [0.23, 7.83, 22.37], [2.81, 8.51, 22.67], [4.28, 6.51, 23.15], [3.06, 11.48, 23.4], [0.48, 10.02, 24.08], [1.73, 8.62, 24.28], [3.11, 6.67, 24.59], [0.63, 7.3, 25.11], [2.87, 9.45, 25.46], [-0.95, 11.47, 25.46], [0.56, 17.26, 7.12], [-0.68, 12.79, 6.8], [1.4, 15.08, 7.43], [-1.14, 15.73, 7.72], [0.29, 13.69, 8.06], [-0.77, 18.73, 8.38], [1.74, 17.26, 9.03], [2.95, 15.82, 9.24], [-0.78, 13.87, 9.65], [1.88, 14.56, 10.2], [-1.06, 16.55, 10.47], [0.32, 18.65, 10.6], [0.13, 14.94, 11.87], [1.55, 17.0, 11.95], [-1.33, 19.0, 12.38], [3.66, 13.3, 12.7], [2.73, 17.7, 13.2], [-1.29, 16.28, 13.44], [1.35, 14.88, 14.0], [2.52, 13.47, 14.24], [1.59, 17.86, 14.74], [-1.0, 18.53, 15.06], [3.7, 14.16, 15.49], [-0.07, 16.22, 15.57], [2.52, 18.9, 16.86], [1.14, 14.59, 16.94], [3.45, 16.59, 17.37], [0.86, 17.26, 17.69], [2.32, 15.28, 18.19], [3.5, 13.87, 18.43], [-1.45, 18.83, 18.99], [-0.28, 17.42, 19.23], [1.18, 15.45, 19.73], [-1.41, 16.12, 20.05], [0.9, 18.11, 20.48], [-0.49, 13.8, 20.55], [2.11, 16.47, 21.87], [-1.64, 18.52, 21.92], [3.0, 14.19, 22.32], [0.39, 14.9, 22.64], [1.87, 12.89, 23.17], [0.76, 17.89, 23.46], [3.28, 16.37, 24.04], [-0.71, 14.92, 24.22], [0.56, 13.06, 24.54], [3.19, 13.68, 24.97], [0.45, 15.68, 25.45], [1.94, 17.74, 25.51], [3.34, 4.94, 37.64], [3.47, 7.87, 37.58], [-0.07, 6.35, 38.0], [3.93, 2.6, 36.29], [-0.35, 7.93, 34.75], [-0.48, 4.96, 34.73], [3.05, 6.51, 34.68], [3.84, 2.6, 33.15], [3.26, 4.96, 31.68], [3.34, 7.85, 32.02], [-0.14, 6.35, 31.44], [4.04, 2.75, 30.07], [4.39, 7.61, 29.55], [-0.27, 5.21, 28.24], [2.98, 6.54, 27.98], [4.17, 2.05, 27.05], [0.87, 8.76, 37.64], [0.99, 11.69, 37.58], [2.65, 10.17, 38.0], [1.45, 6.43, 36.29], [2.37, 11.75, 34.75], [2.24, 8.78, 34.73], [0.57, 10.34, 34.68], [1.37, 6.42, 33.15], [0.74, 8.76, 31.83], [0.82, 11.68, 31.61], [2.56, 10.19, 31.44], [1.7, 6.44, 29.95], [2.42, 11.77, 28.26], [1.77, 9.18, 29.35], [0.42, 10.46, 27.97], [0.98, 7.58, 27.34], [3.59, 12.58, 37.64], [-1.48, 15.51, 37.58], [0.18, 13.99, 38.0], [-1.02, 10.25, 36.29], [-0.1, 15.57, 34.75], [-0.23, 12.6, 34.73], [3.29, 14.16, 34.68], [4.09, 10.24, 33.15], [3.4, 12.54, 31.57], [3.49, 15.47, 31.58], [0.0, 13.96, 31.55], [-0.92, 10.36, 29.89], [-0.18, 15.52, 28.39], [-0.17, 12.71, 28.33], [3.2, 14.09, 28.32], [3.74, 8.9, 27.4], [1.11, 16.41, 37.64], [3.22, 0.23, 37.58], [2.89, 17.82, 38.0], [1.7, 14.07, 36.29], [4.6, 0.29, 34.75], [2.48, 16.43, 34.73], [0.82, 17.98, 34.68], [1.61, 14.06, 33.15], [0.87, 16.33, 31.54], [3.02, 0.17, 31.59], [2.7, 17.72, 31.58], [1.65, 14.02, 29.97], [4.16, 0.11, 28.91], [2.42, 16.45, 28.53], [0.49, 17.83, 28.17], [1.8, 14.49, 26.67], [0.62, 1.12, 37.64], [0.75, 4.05, 37.58], [2.4, 2.53, 38.0], [-0.78, 17.89, 36.29], [2.13, 4.11, 34.75], [1.99, 1.14, 34.73], [0.33, 2.69, 34.68], [-0.86, 17.88, 33.15], [0.4, 1.05, 31.72], [0.69, 4.09, 31.66], [2.25, 2.43, 31.5], [-0.89, 17.83, 29.98], [2.37, 4.17, 28.32], [1.7, 1.4, 29.22], [0.37, 3.03, 28.44], [1.11, 0.17, 26.95]], "relaxed_positions_A": [[0.15, 4.52, 7.12], [4.1, 0.06, 6.8], [0.99, 2.34, 7.43], [3.65, 2.99, 7.72], [5.07, 0.95, 8.06], [4.02, 6.0, 8.38], [1.33, 4.52, 9.03], [2.54, 3.08, 9.24], [4.01, 1.13, 9.65], [1.48, 1.83, 10.2], [3.72, 3.81, 10.47], [-0.08, 5.91, 10.6], [4.92, 2.21, 11.87], [1.14, 4.27, 11.95], [3.45, 6.26, 12.38], [3.25, 0.56, 12.7], [2.32, 4.96, 13.2], [3.5, 3.55, 13.44], [0.94, 2.14, 14.0], [2.11, 0.73, 14.24], [1.18, 5.13, 14.74], [3.78, 5.79, 15.06], [3.29, 1.42, 15.49], [4.71, 3.48, 15.57], [2.11, 6.16, 16.86], [0.73, 1.86, 16.94], [3.05, 3.85, 17.37], [0.45, 4.52, 17.69], [1.91, 2.55, 18.19], [3.09, 1.14, 18.43], [3.33, 6.1, 18.99], [4.51, 4.69, 19.23], [0.78, 2.71, 19.73], [3.37, 3.38, 20.05], [0.49, 5.38, 20.48], [4.3, 1.06, 20.56], [1.7, 3.76, 21.84], [3.13, 5.82, 21.9], [2.71, 1.46, 22.46], [0.12, 2.04, 22.72], [1.49, 0.14, 23.2], [0.26, 5.1, 23.4], [2.85, 3.69, 24.0], [4.07, 2.28, 24.19], [0.48, 0.18, 24.79], [3.11, 0.97, 25.18], [-0.01, 3.12, 25.4], [1.49, 5.07, 25.43], [2.95, 10.89, 7.12], [1.71, 6.42, 6.8], [3.79, 8.71, 7.43], [1.26, 9.36, 7.72], [2.68, 7.32, 8.06], [1.62, 12.37, 8.38], [-1.06, 10.89, 9.03], [0.15, 9.45, 9.24], [1.62, 7.5, 9.65], [4.28, 8.2, 10.2], [1.33, 10.18, 10.47], [2.72, 12.28, 10.6], [2.52, 8.57, 11.87], [3.94, 10.64, 11.95], [1.06, 12.63, 12.38], [0.86, 6.93, 12.7], [-0.07, 11.33, 13.2], [1.1, 9.92, 13.44], [3.74, 8.51, 14.0], [-0.28, 7.1, 14.24], [3.98, 11.49, 14.74], [1.39, 12.16, 15.06], [0.9, 7.79, 15.49], [2.32, 9.85, 15.57], [-0.28, 12.53, 16.86], [3.53, 8.23, 16.94], [0.65, 10.22, 17.37], [3.25, 10.89, 17.69], [-0.48, 8.92, 18.19], [0.7, 7.5, 18.43], [0.94, 12.47, 18.99], [2.11, 11.05, 19.23], [3.58, 9.08, 19.73], [0.98, 9.75, 20.05], [3.29, 11.74, 20.48], [1.9, 7.46, 20.57], [-0.67, 10.11, 21.88], [0.74, 12.18, 21.9], [0.24, 7.83, 22.39], [2.82, 8.52, 22.7], [4.26, 6.53, 23.18], [3.05, 11.48, 23.4], [0.48, 10.02, 24.09], [1.72, 8.61, 24.29], [3.08, 6.69, 24.62], [0.56, 7.28, 25.08], [2.85, 9.46, 25.48], [-0.94, 11.49, 25.44], [0.56, 17.26, 7.12], [-0.68, 12.79, 6.8], [1.4, 15.08, 7.43], [-1.14, 15.73, 7.72], [0.29, 13.69, 8.06], [-0.77, 18.73, 8.38], [1.74, 17.26, 9.03], [2.95, 15.82, 9.24], [-0.78, 13.87, 9.65], [1.88, 14.56, 10.2], [-1.06, 16.55, 10.47], [0.32, 18.65, 10.6], [0.13, 14.94, 11.87], [1.55, 17.0, 11.95], [-1.33, 19.0, 12.38], [3.66, 13.3, 12.7], [2.73, 17.7, 13.2], [-1.29, 16.28, 13.44], [1.35, 14.88, 14.0], [2.52, 13.47, 14.24], [1.59, 17.86, 14.74], [-1.0, 18.53, 15.06], [3.7, 14.16, 15.49], [-0.07, 16.22, 15.57], [2.52, 18.9, 16.86], [1.14, 14.59, 16.94], [3.45, 16.59, 17.37], [0.86, 17.26, 17.69], [2.32, 15.28, 18.19], [3.5, 13.87, 18.43], [-1.45, 18.83, 18.99], [-0.28, 17.42, 19.23], [1.18, 15.45, 19.73], [-1.41, 16.12, 20.05], [0.9, 18.11, 20.48], [-0.48, 13.8, 20.55], [2.12, 16.47, 21.85], [-1.64, 18.53, 21.94], [3.04, 14.19, 22.34], [0.43, 14.87, 22.66], [1.88, 12.91, 23.17], [0.75, 17.87, 23.44], [3.3, 16.37, 24.05], [-0.7, 14.92, 24.22], [0.59, 13.06, 24.57], [3.21, 13.67, 24.98], [0.44, 15.68, 25.46], [1.91, 17.72, 25.48], [3.43, 4.99, 37.7], [3.55, 7.91, 37.64], [0.01, 6.4, 38.06], [4.01, 2.65, 36.36], [-0.26, 7.98, 34.81], [-0.4, 5.01, 34.79], [3.13, 6.56, 34.74], [3.93, 2.64, 33.21], [3.25, 4.98, 31.68], [3.25, 7.96, 31.87], [-0.15, 6.42, 31.55], [4.0, 2.75, 30.09], [4.37, 7.61, 29.44], [-0.3, 5.1, 28.33], [2.92, 6.37, 28.08], [4.13, 1.94, 27.01], [0.95, 8.81, 37.7], [1.08, 11.73, 37.64], [2.73, 10.22, 38.06], [1.54, 6.47, 36.36], [2.46, 11.8, 34.81], [2.32, 8.83, 34.79], [0.66, 10.38, 34.74], [1.45, 6.46, 33.21], [0.67, 8.78, 31.76], [0.83, 11.75, 31.63], [2.56, 10.25, 31.56], [1.6, 6.35, 29.97], [2.45, 11.75, 28.35], [1.82, 9.08, 29.31], [0.46, 10.46, 28.11], [1.0, 7.53, 27.29], [3.67, 12.63, 37.7], [-1.4, 15.56, 37.64], [0.26, 14.04, 38.06], [-0.94, 10.29, 36.36], [-0.02, 15.62, 34.81], [-0.15, 12.65, 34.79], [3.37, 14.2, 34.74], [4.17, 10.28, 33.21], [3.43, 12.6, 31.63], [3.5, 15.54, 31.58], [0.06, 14.05, 31.61], [-0.95, 10.39, 29.97], [-0.11, 15.52, 28.38], [-0.14, 12.7, 28.36], [3.21, 14.08, 28.32], [3.82, 9.12, 27.38], [1.2, 16.45, 37.7], [3.3, 0.27, 37.64], [2.98, 17.86, 38.06], [1.78, 14.11, 36.36], [4.68, 0.34, 34.81], [2.57, 16.47, 34.79], [0.9, 18.02, 34.74], [1.7, 14.1, 33.21], [0.92, 16.38, 31.62], [3.01, 0.24, 31.62], [2.75, 17.81, 31.66], [1.67, 14.04, 30.0], [4.19, 0.14, 28.99], [2.51, 16.46, 28.52], [0.57, 17.78, 28.25], [1.79, 14.51, 26.69], [0.71, 1.17, 37.7], [0.83, 4.09, 37.64], [2.49, 2.58, 38.06], [-0.69, 17.93, 36.36], [2.21, 4.16, 34.81], [2.08, 1.19, 34.79], [0.41, 2.74, 34.74], [-0.78, 17.92, 33.21], [0.41, 1.08, 31.71], [0.65, 4.12, 31.71], [2.28, 2.53, 31.62], [-0.85, 17.83, 30.03], [2.32, 4.09, 28.33], [1.72, 1.36, 29.2], [0.31, 2.91, 28.42], [1.13, -0.03, 26.97]], "largest_force_eV_per_A": 0.059}, "notes_on_the_results": {"warnings": ["The joined cell has rearranged, moving an atom of Pd in Pd₃S by 1.3 Å, and another search could end elsewhere.", "The crystals have begun to react or mix, and the values include that. These atoms have lost at least half of their shortest bonds to their own crystal, and are bonded to the other: 1 Pd of Pd₃S (from S to La).", "Alone, the slab of Pd₃S has rearranged, moving an atom of Pd by 1.2 Å. Its bare levels are that slab's, and the work is measured against it."]}, "run_times": ["structure search with the learned potential PET-MAD and D3 (224 atoms): 589 s on 16 vCPUs (AMD EPYC).", "r²SCAN+rVV10 potentials and edges of a bulk crystal in our DFT code (12 atoms): 7 s on 16 vCPUs (AMD EPYC).", "HSE06 band edges of a bulk crystal in our DFT code (12 atoms): 18 s on 16 vCPUs (Intel Xeon).", "r²SCAN+rVV10 relaxation of a slab in our DFT code, 5 runs (80 to 224 atoms): 265 to 3,907 s each on 16 vCPUs (AMD EPYC, Intel Xeon).", "r²SCAN+rVV10 single point of a slab in our DFT code, 2 runs (224 atoms): 391 to 575 s each on 60 vCPUs (AMD EPYC, Intel Xeon).", "r²SCAN+rVV10 single point of a slab in our DFT code, 3 runs (80 to 144 atoms): 74 to 174 s each on 16 vCPUs (AMD EPYC, Intel Xeon)."]}